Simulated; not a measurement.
{"formula": "Y4MnZn", "space_group": "P-1", "property": "Bader charges", "method": {"name": "r²SCAN, with Bader's analysis of the density", "program": "our DFT code", "known_error": "In our tests on over 100 crystals, our DFT code's and VASP's mean charges of an element differed by 0.01 e in the median, and by about 0.3 e at most, in perchlorates, where our DFT code's match a calculation with all the electrons."}, "notes": ["Sites are numbered by element in the order of the structure's list, and are given only where an element's atoms differ by 0.05 e or more.", "A Bader charge is not an oxidation state: in a salt it's usually smaller, and in an alloy it also counts how the atoms share the space.", "Our own script averages the atoms' charges, and gives any maximum of the density on a bond between two like atoms of a non-metal or metalloid to those atoms.", "Electrons between the atoms, as in an electride, count as an atom's unless the density has a maximum there.", "The remaining notes are on the crystal's structure and ground state.", "The crystal's structure is within 0.1 Å of space group C2/m.", "r²SCAN can give a metal moments that are too large, or that the real one lacks, and can choose the wrong order."], "values": {"mean_charges_e": {"Y": 0.97, "Mn": -1.67, "Zn": -2.2}, "charges_of_unlike_sites_e": {"Y1": 0.66, "Y2": 1.12, "Y3": 0.94, "Y4": 1.15}, "mean_basin_volumes_Å3": {"Y": 23.2, "Mn": 31.0, "Zn": 36.6}}, "structure": {"cell": {"a": 5.381, "b": 8.091, "c": 8.574, "alpha": 114.01, "beta": 108.02, "gamma": 90.14}, "sites": [["Y", "2i", 0.0523, 0.2302, 0.1089], ["Y", "2i", 0.1728, 0.7508, 0.3505], ["Y", "2i", 0.3278, 0.5345, 0.6523], ["Y", "2i", 0.4029, 0.0675, 0.8027], ["Mn", "2i", 0.2573, 0.5007, 0.9998], ["Zn", "2i", 0.2088, 0.1361, 0.4145]], "relaxed_in": "r²SCAN", "starting_structure": "a guess, made by putting other elements into a known structure and scaling its cell"}, "ground_state": {"method": "r²SCAN", "program": "our DFT code", "energy_above_hull_meV_per_atom": 87, "magnetic_order": "antiferromagnetic"}, "notes_on_the_results": {"notes": ["The remaining notes are on the crystal's structure and ground state.", "The crystal's relaxation began in space group C2/c with 12 atoms in the primitive cell, and didn't keep that symmetry."]}, "run_times": {"this_property": ["Our DFT code, r²SCAN single point with Bader charges (24 atoms, 144 k-points, spin-polarised): 3.4 min on 16 vCPUs (AMD EPYC)."]}}